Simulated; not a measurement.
{"material": "Fm-3m HfO₂(111) on F-43m SiC(111)B", "family": "junctions of semiconductors and insulators", "design": {"substrate": "SiC", "film": "HfO2 Fm-3m", "fit": 1}, "method": "One abrupt interface between two stoichiometric slabs in vacuum, at 0 K, with the film strained to the substrate. Indices are on the axes of each space group's standard setting. Each crystal was relaxed beforehand in r²SCAN+rVV10 in VASP. The learned potential PET-MAD ranked its faces and endings, and with D3 chose the arrangement, and but for magnetic metals and some other magnets set the film's thinning and inner displacements and each slab's far face, which DFT holds as they are. r²SCAN+rVV10 in our DFT code (PAW, 480 eV, dipole correction) relaxed up to 6 Å on each side of the interface, and the same atoms of each slab alone, for up to three pairs of endings. The values are those of the pair whose joined cell has the lowest energy in that DFT, once their unlike far faces are allowed for. The joined cells have the same atoms, and what one far face costs more than another is taken from single points of the same method, on slabs as wide as one repeat of the ending, which have those far faces, as the potential relaxed them, under the same top. Band edges are those of the unstrained bulk crystals in HSE06, plus any spin–orbit shift, lined up by the atoms' potentials in each slab's middle, and followed to the interface along any field there. The spin–orbit shifts of HfO₂ are from r²SCAN in VASP.", "check_against_measurements": {"summary": "The valence offsets were compared with published measurements on 103 pairs, whatever face was measured, and the conduction offsets on 40, many of them derived from measured gaps. They were 0.91 and 0.93 eV off (root mean square). Half of the valence offsets were within 0.38 eV, but 19 missed by over 1 eV, and the worst by 3.9 eV. Sorted afterwards, those with a face that is said to be made neutral by a partly filled plane, or with a warning of a field, did no better than predicting no change, and those with a gap of over 6 eV were about 1.2 eV off. The work and the dipole are unchecked. About a fifth of the library was added after this comparison: most of its magnets, ordered alloys and semimetals, every crystal of over 24 atoms, and those with Pr, Nd or a noble gas.", "properties": {"valence offset": {"bar": "missed, with a mean error in a change of 0.92 eV, against a bar of 0.35 and 1.76 for predicting no change", "least_change_taken_as_resolved": "0.95 eV"}, "conduction offset": {"bar": "missed, with a mean error in a change of 0.70 eV, against a bar of 0.35 and 1.42 for predicting no change", "least_change_taken_as_resolved": "0.95 eV"}}}, "known_limit": "Our DFT code often warns that a k-mesh, which is shifted off Γ, lacks the crystal's symmetry. For 107 bulk crystals with that warning, the HSE06 gaps were within 0.1 eV of VASP's. Its effect on the slabs is untested.", "warnings": ["Nothing tests how far the two crystals would react in time, or whether this interface could be grown. Other faces, endings or oxygen contents can give very different values."], "caution": "Some of these results are doubtful; see the notes after them.", "substrate": {"formula": "SiC", "space_group": "F-43m", "lattice_lengths_A": [4.35, 4.35, 4.35], "face": "(111)B", "cells_in_the_ending": 4, "outer_planes_before_relaxing": "Si, C₄ at 1.9 Å, Si₄ at 2.5 Å", "on_the_relaxed_bare_face": "each element's outermost atom lies at a depth of 0.0 Å for Si and 0.9 Å for C", "hse06_gap_eV": 2.22, "r2scan_rvv10_gap_without_spin_orbit_coupling_eV": 1.68, "spin_orbit_coupling_included": false, "bare_ionisation_energy_eV": 5.88, "bare_electron_affinity_eV": 3.66}, "film": {"formula": "HfO2", "space_group": "Fm-3m", "lattice_lengths_A": [5.038, 5.038, 5.038], "face": "(111)", "cells_in_the_ending": 1, "outer_planes_before_relaxing": "O, Hf at 0.7 Å, O at 1.5 Å, O at 2.9 Å", "on_the_relaxed_bare_face": "each element's outermost atom lies at a depth of 0.0 Å for O and 0.8 Å for Hf", "note": "The lattice lengths are the unstrained crystal's, and the bare levels the strained film's.", "hse06_gap_eV": 5.43, "r2scan_rvv10_gap_without_spin_orbit_coupling_eV": 4.29, "spin_orbit_coupling_included": true, "bare_ionisation_energy_eV": 7.87, "bare_electron_affinity_eV": 2.44}, "fit": "3 cells of HfO₂(111) on 4 of SiC(111)B, with [11-2] along [10-1], in 32.8 Å² and 135 atoms; the film is strained by −0.3% and −0.3% in the plane and +0.5% along its normal", "values": {"valence_offset_eV": -3.96, "conduction_offset_eV": -0.75, "work_of_separation_J_per_m2": 1.26, "shortest_distance_across_A": 1.69, "interface_dipole_eV": -1.96, "alignment": "staggered (type II), with the lower conduction edge in HfO₂ and the higher valence edge in SiC"}, "standard_errors": {"valence_offset_eV": 0.09, "conduction_offset_eV": 0.09, "interface_dipole_eV": 0.09}, "definitions": {"valence_offset_eV": "The film's valence edge less the substrate's.", "conduction_offset_eV": "The film's conduction edge less the substrate's.", "work_of_separation_J_per_m2": "The energy to part the interface into two relaxed slabs, with the film still strained.", "shortest_distance_across_A": "The shortest distance between an atom of the substrate and one of the film.", "interface_dipole_eV": "How far joining raises the film's levels against the substrate's, from where a common vacuum level puts them.", "standard_errors": "Rough allowances for tied endings, a field in a slab, charge in r²SCAN's bands or a semimetal's gap on the k-mesh. They aren't statistical, and leave out the method's own error."}, "search": ["the learned potential PET-MAD, with D3's dispersion, relaxed 32 placings of 2 pairs of endings, and has a work of separation of 1.70 J/m² for this one", "SiC(111)B is made neutral by a partly filled outer plane, and ends, before relaxing and in 4 cells of its face, in Si, C₄ at 1.9 Å, Si₄ at 2.5 Å", "HfO₂ ends, before relaxing and in one cell of its face, in O, Hf at 0.7 Å, O at 1.5 Å, O at 2.9 Å"], "other_endings": ["in the same DFT with SiC ending in C₃, Si₄ at 0.6 Å, C₄ at 2.5 Å, which ranks 0.52 J/m² behind: valence offset −1.29 eV, conduction offset +1.92 eV, dipole −1.08 eV and work of separation 1.66 J/m², with a bare ionisation energy of 7.67 eV for SiC and O–C nearest across (its joined cell's furthest atom, of O, moved 0.56 Å; less sure, for a field in a slab and states deep in a bare slab's gap)"], "bonding": "shortest distance across 1.69 Å (O–Si, the film's atom first); contacts within 1.17 times their covalent radii and 0.7 Å of both atoms' shortest: O–Si 3.1 per nm² at 1.69 Å", "structure": {"cell_A": [[6.152, 0.0, 0.0], [-3.076, 5.328, 0.0], [0.0, 0.0, 56.0]], "symbols": "Si Si Si C C C C Si Si Si Si C C C C Si Si Si Si C C C C Si Si Si Si C C C C Si Si Si Si C C C C Si Si Si Si C C C C Si Si Si Si C C C C Si Si Si Si C C C C Si Si Si Si C C C C Si O Hf O O Hf O O Hf O O Hf O O Hf O O Hf O O Hf O O Hf O O Hf O O Hf O O Hf O O Hf O O Hf O O Hf O O Hf O O Hf O O Hf O O Hf O O Hf O O Hf O O Hf O", "substrate_atoms": 72, "positions_from_the_learned_potential_A": [[-1.5, 2.64, 6.78], [0.0, 0.04, 6.79], [1.5, 2.64, 6.78], [1.52, 0.9, 7.07], [0.0, 3.52, 7.07], [4.64, 0.9, 7.07], [3.08, 3.55, 7.03], [0.0, 3.56, 8.95], [1.55, 0.88, 8.95], [3.08, 3.55, 9.04], [4.61, 0.88, 8.95], [3.08, 1.77, 9.59], [1.54, 4.44, 9.59], [0.0, 1.78, 9.6], [-1.54, 4.44, 9.59], [1.54, 4.44, 11.48], [3.08, 1.78, 11.48], [-1.54, 4.44, 11.48], [0.0, 1.78, 11.48], [4.61, 2.66, 12.11], [6.15, 0.0, 12.11], [1.54, 2.66, 12.11], [3.08, 0.0, 12.11], [0.0, -0.0, 14.0], [-1.54, 2.66, 14.0], [3.08, -0.0, 14.0], [1.54, 2.66, 14.0], [-0.0, 3.55, 14.62], [1.54, 0.89, 14.62], [3.08, 3.55, 14.62], [4.61, 0.89, 14.62], [1.54, 0.89, 16.51], [0.0, 3.55, 16.51], [4.61, 0.89, 16.51], [3.08, 3.55, 16.51], [1.54, 4.44, 17.14], [3.08, 1.78, 17.14], [-1.54, 4.44, 17.14], [0.0, 1.78, 17.14], [3.08, 1.78, 19.02], [1.54, 4.44, 19.02], [-0.0, 1.78, 19.02], [-1.54, 4.44, 19.02], [0.0, -0.0, 19.65], [-1.54, 2.66, 19.65], [3.08, -0.0, 19.65], [1.54, 2.66, 19.65], [-1.54, 2.66, 21.53], [-3.08, 5.33, 21.53], [1.54, 2.66, 21.53], [-0.0, 5.33, 21.53], [1.54, 0.89, 22.16], [0.0, 3.55, 22.16], [4.61, 0.89, 22.16], [3.08, 3.55, 22.16], [-0.0, 3.55, 24.02], [1.55, 0.89, 24.06], [3.07, 3.53, 24.06], [4.6, 0.9, 24.06], [3.07, 1.78, 24.8], [1.53, 4.43, 24.61], [-0.0, 1.79, 24.61], [-1.53, 4.43, 24.61], [1.59, 4.47, 26.49], [3.07, 1.78, 26.87], [-1.6, 4.47, 26.49], [0.0, 1.71, 26.49], [-1.43, 2.72, 27.24], [3.07, 5.33, 26.98], [1.43, 2.73, 27.24], [-0.01, 5.21, 27.24], [-0.0, 3.55, 28.2], [0.98, 1.78, 49.22], [2.01, 3.55, 48.41], [-0.04, 3.55, 47.68], [2.01, 3.55, 46.27], [-0.05, 3.55, 45.53], [0.98, 1.77, 44.79], [-0.04, 3.55, 43.33], [0.98, 1.78, 42.59], [2.01, 3.55, 41.86], [0.98, 1.78, 40.4], [2.01, 3.55, 39.67], [-0.04, 3.55, 38.94], [2.01, 3.55, 37.48], [-0.04, 3.55, 36.75], [0.98, 1.78, 36.01], [-0.04, 3.55, 34.47], [0.98, 1.77, 33.87], [2.09, 3.55, 33.04], [0.92, 1.87, 31.61], [2.14, 3.55, 30.96], [-0.0, 3.56, 29.86], [4.06, 3.55, 49.22], [-1.07, 5.32, 48.41], [3.04, 5.33, 47.68], [-1.07, 5.33, 46.27], [3.03, 5.33, 45.53], [4.06, 3.55, 44.79], [3.03, 5.33, 43.33], [4.06, 3.55, 42.59], [-1.07, 5.33, 41.86], [4.06, 3.55, 40.4], [-1.07, 5.33, 39.67], [3.03, 5.33, 38.94], [-1.07, 5.33, 37.48], [3.03, 5.33, 36.75], [4.06, 3.55, 36.01], [3.03, 5.33, 34.53], [4.06, 3.55, 33.86], [1.97, 0.06, 33.05], [-1.96, 3.55, 31.6], [1.94, 0.12, 30.97], [3.03, 5.33, 30.18], [0.98, 5.33, 49.22], [5.08, 1.77, 48.41], [3.04, 1.77, 47.68], [5.09, 1.77, 46.27], [3.03, 1.77, 45.53], [0.98, 5.33, 44.79], [3.03, 1.78, 43.33], [0.98, 5.33, 42.59], [5.08, 1.78, 41.86], [0.98, 5.33, 40.4], [5.08, 1.78, 39.67], [3.03, 1.78, 38.94], [5.08, 1.78, 37.48], [3.03, 1.78, 36.75], [0.98, 5.33, 36.01], [3.03, 1.77, 34.53], [0.98, 5.33, 33.87], [5.05, 1.72, 33.05], [0.93, 5.23, 31.62], [5.01, 1.65, 30.97], [3.03, 1.77, 30.2]], "relaxed_positions_A": [[-1.5, 2.64, 6.78], [0.0, 0.04, 6.79], [1.5, 2.64, 6.78], [1.52, 0.9, 7.07], [0.0, 3.52, 7.07], [4.64, 0.9, 7.07], [3.08, 3.55, 7.03], [0.0, 3.56, 8.95], [1.55, 0.88, 8.95], [3.08, 3.55, 9.04], [4.61, 0.88, 8.95], [3.08, 1.77, 9.59], [1.54, 4.44, 9.59], [0.0, 1.78, 9.6], [-1.54, 4.44, 9.59], [1.54, 4.44, 11.48], [3.08, 1.78, 11.48], [-1.54, 4.44, 11.48], [0.0, 1.78, 11.48], [4.61, 2.66, 12.11], [6.15, 0.0, 12.11], [1.54, 2.66, 12.11], [3.08, 0.0, 12.11], [0.0, 0.0, 14.0], [-1.54, 2.66, 14.0], [3.08, 0.0, 14.0], [1.54, 2.66, 14.0], [0.0, 3.55, 14.62], [1.54, 0.89, 14.62], [3.08, 3.55, 14.62], [4.61, 0.89, 14.62], [1.54, 0.89, 16.51], [0.0, 3.55, 16.51], [4.61, 0.89, 16.51], [3.08, 3.55, 16.51], [1.54, 4.44, 17.14], [3.08, 1.78, 17.14], [-1.54, 4.44, 17.14], [0.0, 1.78, 17.14], [3.08, 1.78, 19.02], [1.54, 4.44, 19.02], [0.0, 1.78, 19.02], [-1.54, 4.44, 19.02], [0.0, 0.0, 19.65], [-1.54, 2.66, 19.65], [3.08, 0.0, 19.65], [1.54, 2.66, 19.65], [-1.54, 2.66, 21.53], [-3.08, 5.33, 21.53], [1.54, 2.66, 21.53], [0.0, 5.33, 21.53], [1.54, 0.89, 22.16], [0.0, 3.55, 22.16], [4.61, 0.89, 22.16], [3.08, 3.55, 22.16], [-0.0, 3.55, 24.03], [1.55, 0.89, 24.06], [3.07, 3.54, 24.06], [4.6, 0.9, 24.06], [3.07, 1.78, 24.8], [1.53, 4.44, 24.63], [0.0, 1.79, 24.63], [-1.53, 4.43, 24.63], [1.61, 4.49, 26.5], [3.07, 1.78, 26.82], [-1.62, 4.48, 26.49], [0.0, 1.69, 26.5], [-1.44, 2.71, 27.25], [3.08, 5.33, 27.1], [1.45, 2.73, 27.25], [-0.01, 5.22, 27.25], [-0.01, 3.55, 28.11], [1.0, 1.77, 49.02], [2.02, 3.55, 48.22], [-0.03, 3.55, 47.48], [2.02, 3.55, 46.08], [-0.04, 3.55, 45.34], [0.99, 1.77, 44.6], [-0.03, 3.55, 43.14], [0.99, 1.77, 42.4], [2.02, 3.55, 41.67], [0.99, 1.77, 40.21], [2.02, 3.55, 39.48], [-0.03, 3.55, 38.74], [2.02, 3.55, 37.29], [-0.03, 3.55, 36.56], [0.99, 1.77, 35.82], [-0.03, 3.55, 34.32], [0.99, 1.78, 33.62], [2.09, 3.55, 32.87], [0.94, 1.88, 31.46], [2.13, 3.55, 30.74], [-0.02, 3.55, 29.8], [4.07, 3.55, 49.02], [-1.06, 5.32, 48.22], [3.05, 5.32, 47.48], [-1.06, 5.32, 46.08], [3.04, 5.32, 45.34], [4.07, 3.55, 44.6], [3.05, 5.33, 43.14], [4.07, 3.55, 42.4], [-1.06, 5.33, 41.67], [4.07, 3.55, 40.21], [-1.06, 5.33, 39.48], [3.05, 5.33, 38.74], [-1.06, 5.33, 37.29], [3.05, 5.33, 36.56], [4.07, 3.55, 35.82], [3.04, 5.33, 34.37], [4.08, 3.55, 33.62], [1.98, 0.06, 32.87], [-1.96, 3.54, 31.46], [1.96, 0.1, 30.74], [3.04, 5.33, 30.1], [1.0, 5.33, 49.02], [5.09, 1.77, 48.22], [3.05, 1.77, 47.48], [5.1, 1.77, 46.08], [3.04, 1.77, 45.34], [0.99, 5.33, 44.6], [3.05, 1.77, 43.14], [0.99, 5.33, 42.4], [5.1, 1.77, 41.67], [0.99, 5.33, 40.21], [5.1, 1.77, 39.48], [3.05, 1.77, 38.74], [5.1, 1.77, 37.29], [3.05, 1.77, 36.56], [0.99, 5.33, 35.82], [3.04, 1.77, 34.37], [0.99, 5.32, 33.62], [5.06, 1.71, 32.87], [0.93, 5.23, 31.46], [5.03, 1.67, 30.74], [3.04, 1.77, 30.07]], "largest_force_eV_per_A": 0.05}, "notes_on_the_results": {"warnings": ["The slab of SiC carries a field, by which its levels are put 0.59 eV higher at the interface than in its middle. The values are less sure for that.", "Alone, the slab of SiC has states deep in its gap, as a face that isn't fully reconstructed does. Its bare levels, the dipole and the work may therefore be far from a real surface's, and so may the line-up where the crystals hardly bond.", "The joined cell has rearranged, moving an atom of Si in SiC by 2.0 Å, and another search could end elsewhere.", "Alone, the slab of SiC has rearranged, moving an atom of Si by 2.0 Å, much as in the joined cell. Its bare levels are that slab's, and the work is measured against it.", "The comparison with measurements ranked the pairs of endings by their works of separation less the learned potential's costs of cutting their faces, and wasn't repeated with this ranking."]}, "run_times": ["structure search with the learned potential PET-MAD and D3 (135 atoms): 336 s on 16 vCPUs (Intel Xeon).", "r²SCAN+rVV10 potentials and edges of a bulk crystal in our DFT code, 2 runs (2 to 3 atoms): 6 to 7 s each on 16 vCPUs (Intel Xeon).", "HSE06 band edges of a bulk crystal in our DFT code, 2 runs (2 to 3 atoms): 8 s each on 16 vCPUs (Intel Xeon).", "r²SCAN+rVV10 relaxation of a slab in our DFT code, 5 runs (63 to 135 atoms): 68 to 670 s each on 16 vCPUs (AMD EPYC, Intel Xeon).", "r²SCAN+rVV10 single point of a slab in our DFT code, 5 runs (63 to 135 atoms): 19 to 153 s each on 16 vCPUs (AMD EPYC).", "r²SCAN+rVV10 single points of two or three slabs that differ in their far faces, for the ranking, in our DFT code (72 to 80 atoms): 175 s on 16 vCPUs (Intel Xeon).", "HSE06 band edges of SiC, at listed points and over the zone, in our DFT code (2 atoms): 7 s on 16 vCPUs (Intel Xeon).", "HSE06 band edges of HfO₂, at listed points and over the zone, in our DFT code (3 atoms): 7 s on 16 vCPUs (Intel Xeon)."]}